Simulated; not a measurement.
{"formula": "Ra2NBr", "space_group": "R-3m", "property": "effective masses", "method": {"name": "r²SCAN+rVV10 without spin–orbit coupling or phonons, as the bare bands' conductivity masses, averaged over each edge's carriers at 300 K", "program": "The DFT code and BoltzTraP2 26.3.1", "known_error": "In our tests against HSE06 with spin–orbit coupling, r²SCAN's mean masses were 8% off for the electrons of 12 semiconductors and 13% off for the holes of nine, which were mostly too light."}, "notes": ["A carrier's mass is the harmonic mean over directions.", "The distance to the next band is the least at one k-point, among the states within 0.1 eV of the edge.", "Spin–orbit coupling on its heavy atoms can change the masses markedly.", "Coordinates of k are in the reciprocal axes of the conventional cell.", "The remaining notes are on the crystal's structure and ground state.", "Nearly all the compounds of Ra from which the hull is built are copies of like elements' compounds, so a missing competing phase is likelier than usual."], "caution": "The crystal's structure or ground state is in some doubt; see the notes after the results.", "values": {"electron_mass_mₑ": 0.25, "electron_masses_by_direction_mₑ": {"in the ab plane": 0.24, "along c": 0.26}, "electron_density_of_states_mass_mₑ": 0.24, "effective_density_of_conduction_states_at_300_K_per_cm3": 3e+18, "conduction_bottom_at": "Γ", "distance_to_the_next_conduction_band_eV": 1.68, "hole_mass_mₑ": 1.5, "hole_masses_by_direction_mₑ": {"in the ab plane": 1.4, "along c": 1.7}, "hole_density_of_states_mass_mₑ": 4.0, "effective_density_of_valence_states_at_300_K_per_cm3": 2e+20, "valence_top_at": "zone-boundary point k = (0, 0.5, 1)", "distance_to_the_next_valence_band_eV": 0.29}, "structure": {"cell": {"a": 4.217, "c": 24.556}, "sites": [["Ra", "6c", 0, 0, 0.2712], ["N", "3a", 0, 0, 0], ["Br", "3b", 0, 0, 0.5]], "relaxed_in": "r²SCAN+rVV10", "starting_structure": "a guess, made by putting other elements into another crystal's structure, with its cell estimated from like compounds, by learned potentials and a fit to DFT's volumes"}, "ground_state": {"method": "r²SCAN+rVV10", "program": "dft", "energy_above_hull_meV_per_atom": 0, "magnetic_order": "none"}, "notes_on_the_results": {"notes": ["The remaining notes are on the crystal's structure and ground state.", "At its size, the gap in r²SCAN+rVV10 is typically 20 to 40% too narrow, by our tests, and can be under half the real one."]}, "run_times": {"this_property": ["r²SCAN+rVV10 single point with band energies, 4 runs (4 atoms, 100 k-points): from 22 s (bands at 61 k-points) to 43 s (bands at 231 k-points) on 4 vCPUs (Intel Xeon), summing to 2.1 min.", "r²SCAN+rVV10 single point with band energies, 2 runs (4 atoms, 100 k-points, bands at 320 k-points): 6 to 11 s each on 16 vCPUs.", "BoltzTraP2, band interpolation and Boltzmann transport (4 atoms, 4 bands, 569 irreducible k-points): 18 s on 4 vCPUs (AMD EPYC).", "Together these used 14 vCPU-minutes."]}}